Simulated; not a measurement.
{"step": "C2H2* → 2 CH*", "face": "TaSi₂(10-12)", "method": "r²SCAN+rVV10 single points in two plane-wave PAW programs, our DFT code and VASP 6.6.1 (at 600 eV, mostly on its GW or hard potentials, with real-space projectors and from a rough start in RPBE), on a saddle and the minima on its two sides, as rev-vdW-DF2 made them from a learned potential's path. They share the slab of 87 atoms, the k-mesh and the smearing. Both values are without spin, so that they can be compared. rev-vdW-DF2 found no moment at the saddle, though r²SCAN may have a lower, magnetic state. The minima needn't be the lowest states of the reactants and products, and a star marks what is adsorbed. This tests the programs, and says nothing of the functional's own error.", "bonded": {"before": "C to 1 Si and 1 Ta; C to 2 Ta", "top": "C to 2 Si and 1 Ta; C to 1 Si and 2 Ta", "after": "C to 2 Si and 1 Ta; C to 1 Si and 2 Ta"}, "top_above_the_minimum_before_it_eV": {"our DFT code": 0.716, "VASP": 0.716, "difference": "0.000 eV, 0.0% of their mean size"}, "top_above_the_minimum_after_it_eV": {"our DFT code": 1.139, "VASP": 1.137, "difference": "0.002 eV, 0.2% of their mean size"}, "run_times": ["r²SCAN+rVV10 single point on a slab in our DFT code, with a search for lower electronic states, 3 runs (91 atoms): 155 to 356 s each on 16 vCPUs (AMD EPYC, Intel Xeon)."]}